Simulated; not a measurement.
{"material": "F-43m InP(110) on C2/m As₂Te₃(201)", "family": "junctions of semiconductors and insulators", "design": {"substrate": "As2Te3", "film": "InP", "fit": 1}, "method": "One abrupt interface between two stoichiometric slabs in vacuum, at 0 K, with the film strained to the substrate. Indices are on the axes of each space group's standard setting. Each crystal was relaxed beforehand in r²SCAN+rVV10 in VASP. The learned potential PET-MAD ranked its faces and endings, and with D3 chose the arrangement, and but for magnetic metals and some other magnets set the film's thinning and inner displacements and each slab's far face, which DFT holds as they are. r²SCAN+rVV10 in our DFT code (PAW, 480 eV, dipole correction) relaxed up to 6 Å on each side of the interface, and the same atoms of each slab alone, for up to three pairs of endings. The values are those of the pair with the highest work of separation less the cost of its two cuts, which is the potential's less what the bare slabs gain in DFT. Band edges are those of the unstrained bulk crystals in HSE06, plus any spin–orbit shift from r²SCAN in VASP, lined up by the atoms' potentials in each slab's middle, and followed to the interface along any field there.", "check_against_measurements": {"summary": "The valence offsets were compared with published measurements on 103 pairs, whatever face was measured, and the conduction offsets on 40, many of them derived from measured gaps. They were 0.91 and 0.93 eV off (root mean square). Half of the valence offsets were within 0.38 eV, but 19 missed by over 1 eV, and the worst by 3.9 eV. Sorted afterwards, those with a face that is said to be made neutral by a partly filled plane, or with a warning of a field, did no better than predicting no change, and those with a gap of over 6 eV were about 1.2 eV off. The work and the dipole are unchecked. About a fifth of the library was added after this comparison: most of its magnets, ordered alloys and semimetals, every crystal of over 24 atoms, and those with Pr, Nd or a noble gas.", "properties": {"valence offset": {"bar": "missed, with a mean error in a change of 0.92 eV, against a bar of 0.35 and 1.76 for predicting no change", "least_change_taken_as_resolved": "0.95 eV"}, "conduction offset": {"bar": "missed, with a mean error in a change of 0.70 eV, against a bar of 0.35 and 1.42 for predicting no change", "least_change_taken_as_resolved": "0.95 eV"}}}, "known_limit": "Our DFT code often warns that a k-mesh, which is shifted off Γ, lacks the crystal's symmetry. For 107 bulk crystals with that warning, the HSE06 gaps were within 0.1 eV of VASP's. Its effect on the slabs is untested.", "warnings": ["Spin–orbit coupling may close or invert As₂Te₃'s gap, which these edges don't allow for, so they may be out by a few tenths of an eV.", "Nothing tests how far the two crystals would react in time, or whether this interface could be grown. Other faces, endings or oxygen contents can give very different values."], "substrate": {"formula": "As2Te3", "space_group": "C2/m", "lattice_lengths_A": [14.653, 4.022, 10.022], "face": "(201)", "cells_in_the_ending": 1, "outer_planes_before_relaxing": "Te, Te at 0.6 Å, AsTe at 1.3 Å, As at 1.9 Å", "on_the_relaxed_bare_face": "each element's outermost atom lies at a depth of 0.0 Å for Te and 1.4 Å for As", "hse06_gap_eV": 0.67, "r2scan_rvv10_gap_without_spin_orbit_coupling_eV": 0.57, "spin_orbit_coupling_included": true, "bare_ionisation_energy_eV": 4.98, "bare_electron_affinity_eV": 4.31}, "film": {"formula": "InP", "space_group": "F-43m", "lattice_lengths_A": [5.886, 5.886, 5.886], "face": "(110)", "cells_in_the_ending": 1, "outer_planes_before_relaxing": "InP, InP at 2.1 Å", "on_the_relaxed_bare_face": "each element's outermost atom lies at a depth of 0.0 Å for P and 0.6 Å for In", "note": "The lattice lengths are the unstrained crystal's, and the bare levels the strained film's.", "hse06_gap_eV": 1.38, "r2scan_rvv10_gap_without_spin_orbit_coupling_eV": 1.06, "spin_orbit_coupling_included": true, "bare_ionisation_energy_eV": 5.68, "bare_electron_affinity_eV": 4.3}, "fit": "6 cells of InP(110) on 3 of As₂Te₃(201), with [001] along [010], in 155.4 Å² and 252 atoms; the film is strained by +3.2% and +2.5% in the plane and −1.8% along its normal", "values": {"valence_offset_eV": -0.42, "conduction_offset_eV": 0.29, "work_of_separation_J_per_m2": 0.32, "shortest_distance_across_A": 2.5, "interface_dipole_eV": 0.28, "alignment": "straddling (type I), with the lower conduction edge in As₂Te₃ and the higher valence edge in As₂Te₃"}, "standard_errors": {}, "definitions": {"valence_offset_eV": "The film's valence edge less the substrate's.", "conduction_offset_eV": "The film's conduction edge less the substrate's.", "work_of_separation_J_per_m2": "The energy to part the interface into two relaxed slabs, with the film still strained.", "shortest_distance_across_A": "The shortest distance between an atom of the substrate and one of the film.", "interface_dipole_eV": "How far joining raises the film's levels against the substrate's, from where a common vacuum level puts them."}, "search": ["the learned potential PET-MAD, with D3's dispersion, relaxed 32 placings, and has a work of separation of 0.33 J/m² for this one", "As₂Te₃ ends, before relaxing and in one cell of its face, in Te, Te at 0.6 Å, AsTe at 1.3 Å, As at 1.9 Å", "InP ends, before relaxing and in one cell of its face, in InP, InP at 2.1 Å"], "other_endings": [], "bonding": "shortest distance across 2.50 Å (P–Te, the film's atom first); contacts within 1.17 times their covalent radii and 0.7 Å of both atoms' shortest: P–Te 0.6 per nm² at 2.50 Å, In–Te 1.9 per nm² at 2.90–2.97 Å", "structure": {"cell_A": [[-12.065, 0.0, 0.0], [-6.032, -12.884, 0.0], [0.0, 0.0, 57.6]], "symbols": "Te Te As Te As As Te As Te Te Te Te As Te As As Te As Te Te Te Te As Te As As Te As Te Te Te Te As Te As As Te As Te Te Te Te As Te As As Te As Te Te Te Te As Te As As Te As Te Te Te Te As Te As As Te As Te Te Te Te As Te As As Te As Te Te Te Te As Te As As Te As Te Te Te Te As Te As As Te As Te Te Te Te As Te As As Te As Te Te Te Te As Te As As Te As Te Te In P In P In P In P In P In P In P In P In P In P In P In P In P In P In P In P In P In P In P In P In P In P In P In P In P In P In P In P In P In P In P In P In P In P In P In P In P In P In P In P In P In P In P In P In P In P In P In P In P In P In P In P In P In P In P In P In P In P In P In P In P In P In P In P In P In P", "substrate_atoms": 120, "positions_from_the_learned_potential_A": [[-14.07, -12.17, 6.72], [-12.06, -8.79, 7.28], [-12.05, -1.55, 8.03], [-14.08, -5.15, 7.98], [-12.07, -11.18, 8.57], [-14.08, -8.05, 9.16], [-2.0, -1.14, 9.77], [-12.06, -4.76, 9.76], [-14.07, -10.43, 10.46], [-12.06, -7.06, 11.05], [-2.01, -3.83, 12.37], [-12.06, -0.46, 13.01], [-14.08, -6.16, 13.61], [-12.06, -9.83, 13.75], [-12.06, -2.9, 14.29], [-12.06, -12.61, 14.86], [-12.06, -5.69, 15.4], [-14.08, -9.36, 15.54], [-2.01, -2.17, 16.14], [-14.08, -11.69, 16.78], [-12.06, -8.46, 18.05], [-14.08, -5.09, 18.69], [-12.06, -10.79, 19.29], [-12.06, -1.57, 19.43], [-14.08, -7.53, 19.97], [-12.06, -4.36, 20.54], [-14.08, -10.32, 21.08], [-2.01, -1.1, 21.23], [-12.06, -6.8, 21.82], [-2.01, -3.43, 22.46], [-12.1, -0.24, 23.88], [-12.04, -9.7, 24.39], [-12.1, -2.61, 25.04], [-14.01, -6.1, 25.03], [-12.28, -12.23, 25.49], [-14.09, -9.04, 26.1], [-2.03, -2.26, 26.86], [-12.04, -5.62, 26.83], [-14.01, -11.4, 27.47], [-12.11, -7.79, 28.31], [-10.05, -12.17, 6.72], [-8.04, -8.79, 7.28], [-8.03, -1.55, 8.03], [-10.06, -5.15, 7.98], [-8.04, -11.18, 8.57], [-10.06, -8.05, 9.16], [-10.04, -1.14, 9.77], [-8.04, -4.76, 9.76], [-10.05, -10.43, 10.46], [-8.04, -7.06, 11.05], [-10.05, -3.83, 12.37], [-8.04, -0.46, 13.01], [-10.05, -6.16, 13.61], [-8.04, -9.83, 13.75], [-8.04, -2.9, 14.29], [-8.04, -12.61, 14.86], [-8.04, -5.69, 15.4], [-10.05, -9.36, 15.54], [-10.05, -2.17, 16.14], [-10.05, -11.69, 16.78], [-8.04, -8.46, 18.05], [-10.05, -5.09, 18.69], [-8.04, -10.79, 19.29], [-8.04, -1.57, 19.43], [-10.05, -7.53, 19.97], [-8.04, -4.36, 20.54], [-10.05, -10.32, 21.08], [-10.05, -1.1, 21.23], [-8.04, -6.8, 21.82], [-10.05, -3.43, 22.46], [-8.1, -0.25, 23.75], [-8.15, -9.86, 24.52], [-8.05, -2.99, 25.43], [-10.04, -6.18, 25.11], [-8.12, -12.3, 25.75], [-10.04, -8.99, 26.48], [-10.12, -2.17, 26.92], [-8.01, -5.27, 26.57], [-10.25, -11.5, 27.52], [-7.96, -8.22, 28.34], [-6.03, -12.17, 6.72], [-16.08, -8.79, 7.28], [-4.01, -1.55, 8.03], [-6.04, -5.15, 7.98], [-16.09, -11.18, 8.57], [-6.04, -8.05, 9.16], [-6.02, -1.14, 9.77], [-4.02, -4.76, 9.76], [-6.03, -10.43, 10.46], [-4.02, -7.06, 11.05], [-6.03, -3.83, 12.37], [-4.02, -0.46, 13.01], [-6.03, -6.16, 13.61], [-16.09, -9.83, 13.75], [-4.02, -2.9, 14.29], [-16.09, -12.61, 14.86], [-4.02, -5.69, 15.4], [-6.03, -9.36, 15.54], [-6.03, -2.17, 16.14], [-6.03, -11.69, 16.78], [-4.02, -8.46, 18.05], [-6.03, -5.09, 18.69], [-16.09, -10.79, 19.29], [-4.02, -1.57, 19.43], [-6.03, -7.53, 19.97], [-4.02, -4.36, 20.54], [-6.03, -10.32, 21.08], [-6.03, -1.1, 21.23], [-4.02, -6.8, 21.82], [-6.03, -3.43, 22.46], [-3.95, -0.3, 23.86], [-16.11, -9.77, 24.46], [-4.07, -2.64, 25.09], [-6.13, -6.2, 24.91], [-16.0, -12.3, 25.7], [-6.08, -9.24, 26.42], [-6.02, -2.16, 26.95], [-4.11, -5.6, 26.58], [-5.89, -11.55, 27.79], [-4.12, -7.84, 27.89], [-9.81, -11.45, 50.24], [-8.61, -0.71, 50.88], [-7.19, -0.71, 48.73], [-11.78, -11.45, 48.65], [-10.21, -11.45, 46.58], [-8.73, -0.72, 46.64], [-7.21, -0.73, 44.57], [-11.78, -11.46, 44.57], [-10.23, -11.46, 42.53], [-8.76, -0.73, 42.53], [-7.21, -0.73, 40.48], [-11.78, -11.46, 40.48], [-10.23, -11.46, 38.44], [-8.76, -0.73, 38.44], [-7.21, -0.73, 36.4], [-11.78, -11.46, 36.4], [-10.21, -11.47, 34.36], [-8.72, -0.71, 34.32], [-7.22, -0.7, 32.2], [-11.71, -11.49, 32.26], [-9.93, -11.59, 30.41], [-8.68, -0.71, 30.08], [-15.84, -11.45, 50.24], [-2.58, -0.71, 50.88], [-1.16, -0.71, 48.73], [-5.74, -11.45, 48.65], [-16.24, -11.45, 46.58], [-2.7, -0.72, 46.64], [-1.18, -0.73, 44.57], [-5.75, -11.46, 44.57], [-16.26, -11.46, 42.53], [-2.73, -0.73, 42.53], [-1.18, -0.73, 40.48], [-5.75, -11.46, 40.48], [-16.26, -11.46, 38.44], [-2.73, -0.73, 38.44], [-1.18, -0.73, 36.4], [-5.75, -11.46, 36.4], [-16.25, -11.47, 34.37], [-2.73, -0.74, 34.36], [-1.2, -0.72, 32.3], [-5.78, -11.46, 32.33], [-16.09, -11.46, 30.5], [-2.49, -0.8, 30.11], [-9.81, -2.86, 50.24], [-2.58, -5.0, 50.88], [-13.22, -5.01, 48.73], [-11.78, -2.86, 48.65], [-10.21, -2.86, 46.58], [-2.7, -5.01, 46.64], [-13.24, -5.02, 44.57], [-11.78, -2.87, 44.57], [-10.23, -2.87, 42.53], [-2.73, -5.02, 42.53], [-13.24, -5.02, 40.48], [-11.78, -2.87, 40.48], [-10.23, -2.87, 38.44], [-2.73, -5.02, 38.44], [-13.24, -5.02, 36.4], [-11.78, -2.87, 36.4], [-10.2, -2.86, 34.39], [-2.74, -5.0, 34.36], [-13.27, -4.99, 32.3], [-11.8, -2.85, 32.37], [-9.91, -2.82, 30.7], [-2.52, -5.0, 30.11], [-3.78, -2.86, 50.24], [-8.61, -5.0, 50.88], [-7.19, -5.01, 48.73], [-5.74, -2.86, 48.65], [-4.18, -2.86, 46.58], [-8.73, -5.01, 46.64], [-7.21, -5.02, 44.57], [-5.75, -2.87, 44.57], [-4.2, -2.87, 42.53], [-8.76, -5.02, 42.53], [-7.21, -5.02, 40.48], [-5.75, -2.87, 40.48], [-4.2, -2.87, 38.44], [-8.76, -5.02, 38.44], [-7.21, -5.02, 36.4], [-5.75, -2.87, 36.4], [-4.23, -2.87, 34.36], [-8.73, -5.01, 34.32], [-7.27, -5.02, 32.17], [-5.78, -2.87, 32.26], [-3.8, -2.9, 30.68], [-8.74, -4.95, 30.04], [-9.81, -7.15, 50.24], [-14.64, -9.3, 50.88], [-13.22, -9.3, 48.73], [-11.78, -7.16, 48.65], [-10.21, -7.16, 46.58], [-14.76, -9.31, 46.64], [-13.24, -9.32, 44.57], [-11.78, -7.17, 44.57], [-10.23, -7.17, 42.53], [-14.79, -9.32, 42.53], [-13.24, -9.32, 40.48], [-11.78, -7.17, 40.48], [-10.23, -7.17, 38.44], [-14.79, -9.32, 38.44], [-13.24, -9.32, 36.4], [-11.78, -7.17, 36.4], [-10.2, -7.14, 34.38], [-14.79, -9.32, 34.37], [-13.19, -9.37, 32.36], [-11.86, -7.15, 32.44], [-10.28, -6.94, 30.48], [-14.63, -9.38, 30.3], [-3.78, -7.15, 50.24], [-8.61, -9.3, 50.88], [-7.19, -9.3, 48.73], [-5.74, -7.16, 48.65], [-4.18, -7.16, 46.58], [-8.73, -9.31, 46.64], [-7.21, -9.32, 44.57], [-5.75, -7.17, 44.57], [-4.2, -7.17, 42.53], [-8.76, -9.32, 42.53], [-7.21, -9.32, 40.48], [-5.75, -7.17, 40.48], [-4.2, -7.17, 38.44], [-8.76, -9.32, 38.44], [-7.21, -9.32, 36.4], [-5.75, -7.17, 36.4], [-4.19, -7.15, 34.37], [-8.76, -9.31, 34.34], [-7.12, -9.26, 32.35], [-5.74, -7.11, 32.3], [-3.79, -7.15, 30.66], [-8.87, -9.19, 30.46]], "relaxed_positions_A": [[-14.07, -12.17, 6.72], [-12.06, -8.79, 7.28], [-12.05, -1.55, 8.03], [-14.08, -5.15, 7.98], [-12.07, -11.18, 8.57], [-14.08, -8.05, 9.16], [-2.0, -1.14, 9.77], [-12.06, -4.76, 9.76], [-14.07, -10.43, 10.46], [-12.06, -7.06, 11.05], [-2.01, -3.83, 12.37], [-12.06, -0.46, 13.01], [-14.08, -6.16, 13.61], [-12.06, -9.83, 13.75], [-12.06, -2.9, 14.29], [-12.06, -12.61, 14.86], [-12.06, -5.69, 15.4], [-14.08, -9.36, 15.54], [-2.01, -2.17, 16.14], [-14.08, -11.69, 16.78], [-12.06, -8.46, 18.05], [-14.08, -5.09, 18.69], [-12.06, -10.79, 19.29], [-12.06, -1.57, 19.43], [-14.08, -7.53, 19.97], [-12.06, -4.36, 20.54], [-14.08, -10.32, 21.08], [-2.01, -1.1, 21.23], [-12.06, -6.8, 21.82], [-2.01, -3.43, 22.46], [-12.12, -0.22, 23.8], [-12.06, -9.7, 24.35], [-12.1, -2.61, 24.95], [-13.99, -6.17, 24.99], [-12.29, -12.24, 25.41], [-14.1, -9.1, 26.04], [-2.02, -2.21, 26.77], [-12.04, -5.65, 26.8], [-14.06, -11.45, 27.4], [-12.1, -7.8, 28.31], [-10.05, -12.17, 6.72], [-8.04, -8.79, 7.28], [-8.03, -1.55, 8.03], [-10.06, -5.15, 7.98], [-8.04, -11.18, 8.57], [-10.06, -8.05, 9.16], [-10.04, -1.14, 9.77], [-8.04, -4.76, 9.76], [-10.05, -10.43, 10.46], [-8.04, -7.06, 11.05], [-10.05, -3.83, 12.37], [-8.04, -0.46, 13.01], [-10.05, -6.16, 13.61], [-8.04, -9.83, 13.75], [-8.04, -2.9, 14.29], [-8.04, -12.61, 14.86], [-8.04, -5.69, 15.4], [-10.05, -9.36, 15.54], [-10.05, -2.17, 16.14], [-10.05, -11.69, 16.78], [-8.04, -8.46, 18.05], [-10.05, -5.09, 18.69], [-8.04, -10.79, 19.29], [-8.04, -1.57, 19.43], [-10.05, -7.53, 19.97], [-8.04, -4.36, 20.54], [-10.05, -10.32, 21.08], [-10.05, -1.1, 21.23], [-8.04, -6.8, 21.82], [-10.05, -3.43, 22.46], [-8.11, -0.26, 23.73], [-8.13, -9.82, 24.52], [-8.04, -3.04, 25.41], [-10.03, -6.24, 25.09], [-8.06, -12.28, 25.74], [-10.03, -9.03, 26.52], [-10.13, -2.14, 26.86], [-7.99, -5.31, 26.58], [-10.24, -11.52, 27.52], [-7.98, -8.25, 28.33], [-6.03, -12.17, 6.72], [-16.08, -8.79, 7.28], [-4.01, -1.55, 8.03], [-6.04, -5.15, 7.98], [-16.09, -11.18, 8.57], [-6.04, -8.05, 9.16], [-6.02, -1.14, 9.77], [-4.02, -4.76, 9.76], [-6.03, -10.43, 10.46], [-4.02, -7.06, 11.05], [-6.03, -3.83, 12.37], [-4.02, -0.46, 13.01], [-6.03, -6.16, 13.61], [-16.09, -9.83, 13.75], [-4.02, -2.9, 14.29], [-16.09, -12.61, 14.86], [-4.02, -5.69, 15.4], [-6.03, -9.36, 15.54], [-6.03, -2.17, 16.14], [-6.03, -11.69, 16.78], [-4.02, -8.46, 18.05], [-6.03, -5.09, 18.69], [-16.09, -10.79, 19.29], [-4.02, -1.57, 19.43], [-6.03, -7.53, 19.97], [-4.02, -4.36, 20.54], [-6.03, -10.32, 21.08], [-6.03, -1.1, 21.23], [-4.02, -6.8, 21.82], [-6.03, -3.43, 22.46], [-3.98, -0.26, 23.8], [-16.16, -9.77, 24.42], [-4.07, -2.6, 25.02], [-6.11, -6.25, 24.88], [-16.01, -12.31, 25.62], [-6.08, -9.18, 26.36], [-6.02, -2.12, 26.9], [-4.09, -5.63, 26.56], [-5.95, -11.53, 27.67], [-4.1, -7.83, 27.92], [-9.81, -11.45, 50.27], [-8.61, -0.71, 50.91], [-7.19, -0.71, 48.76], [-11.78, -11.45, 48.69], [-10.21, -11.45, 46.61], [-8.73, -0.72, 46.67], [-7.21, -0.73, 44.61], [-11.78, -11.46, 44.6], [-10.23, -11.46, 42.56], [-8.76, -0.73, 42.56], [-7.21, -0.73, 40.52], [-11.78, -11.46, 40.52], [-10.23, -11.46, 38.47], [-8.76, -0.73, 38.47], [-7.21, -0.73, 36.43], [-11.78, -11.46, 36.43], [-10.21, -11.49, 34.38], [-8.72, -0.72, 34.34], [-7.2, -0.72, 32.22], [-11.69, -11.5, 32.28], [-9.9, -11.61, 30.43], [-8.64, -0.73, 30.09], [-15.84, -11.45, 50.27], [-2.58, -0.71, 50.91], [-1.16, -0.71, 48.76], [-5.74, -11.45, 48.69], [-16.24, -11.45, 46.61], [-2.7, -0.72, 46.67], [-1.18, -0.73, 44.61], [-5.75, -11.46, 44.6], [-16.26, -11.46, 42.56], [-2.73, -0.73, 42.56], [-1.18, -0.73, 40.52], [-5.75, -11.46, 40.52], [-16.26, -11.46, 38.47], [-2.73, -0.73, 38.47], [-1.18, -0.73, 36.43], [-5.75, -11.46, 36.43], [-16.25, -11.47, 34.4], [-2.73, -0.75, 34.39], [-1.2, -0.75, 32.32], [-5.78, -11.48, 32.36], [-15.97, -11.5, 30.66], [-2.48, -0.83, 30.12], [-9.81, -2.86, 50.27], [-2.58, -5.0, 50.91], [-13.22, -5.01, 48.76], [-11.78, -2.86, 48.69], [-10.21, -2.86, 46.61], [-2.7, -5.01, 46.67], [-13.24, -5.02, 44.61], [-11.78, -2.87, 44.6], [-10.23, -2.87, 42.56], [-2.73, -5.02, 42.56], [-13.24, -5.02, 40.52], [-11.78, -2.87, 40.52], [-10.23, -2.87, 38.47], [-2.73, -5.02, 38.47], [-13.24, -5.02, 36.43], [-11.78, -2.87, 36.43], [-10.2, -2.87, 34.41], [-2.74, -5.0, 34.39], [-13.26, -4.99, 32.31], [-11.78, -2.86, 32.38], [-9.89, -2.84, 30.7], [-2.49, -5.02, 30.11], [-3.78, -2.86, 50.27], [-8.61, -5.0, 50.91], [-7.19, -5.01, 48.76], [-5.74, -2.86, 48.69], [-4.18, -2.86, 46.61], [-8.73, -5.01, 46.67], [-7.21, -5.02, 44.61], [-5.75, -2.87, 44.6], [-4.19, -2.87, 42.56], [-8.76, -5.02, 42.56], [-7.21, -5.02, 40.52], [-5.75, -2.87, 40.52], [-4.19, -2.87, 38.47], [-8.76, -5.02, 38.47], [-7.21, -5.02, 36.43], [-5.75, -2.87, 36.43], [-4.23, -2.88, 34.38], [-8.73, -5.01, 34.35], [-7.28, -5.03, 32.19], [-5.77, -2.89, 32.28], [-3.77, -2.93, 30.71], [-8.73, -4.98, 30.04], [-9.81, -7.15, 50.27], [-14.64, -9.3, 50.91], [-13.22, -9.3, 48.76], [-11.78, -7.16, 48.69], [-10.21, -7.16, 46.61], [-14.76, -9.31, 46.67], [-13.24, -9.31, 44.61], [-11.78, -7.17, 44.6], [-10.23, -7.17, 42.56], [-14.79, -9.31, 42.56], [-13.24, -9.31, 40.52], [-11.78, -7.17, 40.52], [-10.23, -7.17, 38.47], [-14.79, -9.31, 38.47], [-13.24, -9.31, 36.43], [-11.78, -7.17, 36.43], [-10.2, -7.15, 34.41], [-14.79, -9.32, 34.4], [-13.2, -9.39, 32.37], [-11.86, -7.16, 32.46], [-10.29, -6.95, 30.5], [-14.61, -9.4, 30.3], [-3.78, -7.15, 50.27], [-8.61, -9.3, 50.91], [-7.19, -9.3, 48.76], [-5.74, -7.16, 48.69], [-4.18, -7.16, 46.61], [-8.73, -9.31, 46.67], [-7.21, -9.31, 44.61], [-5.75, -7.17, 44.6], [-4.19, -7.17, 42.56], [-8.76, -9.31, 42.56], [-7.21, -9.31, 40.52], [-5.75, -7.17, 40.52], [-4.19, -7.17, 38.47], [-8.76, -9.31, 38.47], [-7.21, -9.31, 36.43], [-5.75, -7.17, 36.43], [-4.19, -7.15, 34.4], [-8.75, -9.32, 34.36], [-7.12, -9.27, 32.36], [-5.73, -7.11, 32.32], [-3.77, -7.16, 30.71], [-8.88, -9.19, 30.47]], "largest_force_eV_per_A": 0.029}, "run_times": ["structure search with the learned potential PET-MAD and D3 (252 atoms): 590 s on 16 vCPUs (AMD EPYC).", "r²SCAN+rVV10 potentials and edges of a bulk crystal in our DFT code, 2 runs (2 to 10 atoms): 6 to 13 s each on 16 vCPUs (AMD EPYC, Intel Xeon).", "HSE06 band edges of a bulk crystal in our DFT code, 2 runs (2 to 10 atoms): 19 s each on 16 vCPUs (AMD EPYC, Intel Xeon).", "r²SCAN+rVV10 relaxation of a slab in our DFT code, 3 runs (120 to 252 atoms): 196 to 1,747 s each on 16 vCPUs (AMD EPYC).", "r²SCAN+rVV10 single point of a slab in our DFT code, 3 runs (120 to 252 atoms): 91 to 666 s each on 16 vCPUs (AMD EPYC)."]}